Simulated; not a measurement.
{"film": "amorphous In–Ga–Zn oxide (In:Ga:Zn = 4:1:1)", "defect": "two H in an oxygen vacancy", "series": "Pairs of H in oxygen vacancies in amorphous In–Ga–Zn oxide (In:Ga:Zn = 4:1:1), from site to site", "method": "Plane-wave PAW DFT in our DFT code, at the one k-point (¼, ¼, ¼) and at the film's own fixed lattice. r²SCAN found the structures, with the middle of a smooth cutoff at 330 eV in the searches and then at 540 eV. HSE06, DD-PBE0 and HISS are single points at those structures, at 510 eV. DD-PBE0 has 1/ε∞ = 0.257 of exact exchange, by the film's calculated ε∞, and HISS is a double range-separated hybrid. An even number of electrons was relaxed without spin, and then tested for a lower magnetic state in r²SCAN, but in the hybrids only at saddles with a narrow gap. \"HSE06, relaxed\" is no single point, but has each structure converged again in HSE06. At each charge DFT relaxed starting structures about the site, and for a full shell that stayed there a learned potential proposed more. The lowest form at the site was taken, which needn't be the lowest in the cell. Where hops were searched, it then settled, step by step, into any lower minimum that it reaches with its electrons kept, either over less than 0.2 eV or, if that minimum is no hop away, by a way no higher than its lowest hop. Values are for the settled form unless they say otherwise. At charge 0 only forms with both H on metals were searched, and others may lie lower. At +2, which was searched less widely, the pair is H₂, or one H on metal with a hydroxyl near it. A hop moves an O or H by over 1.5 Å to another site, or changes what an H is bonded to. It keeps any trapped electrons at every minimum and saddle on its way, and in r²SCAN has a barrier back of at least 0.15 eV. Its barrier is r²SCAN's highest saddle over the start, with no zero-point energy or correction for images. Where it has several, those within 0.1 eV of that one were tested too, and some lower ones, as where its prefactor is large. Its rate adds the waiting time over any of them that lengthens the wait by a quarter or more in some method. An untested one may still be the slowest. A rate is along that one way, and counts no time in any minimum but the start. A hop's end may fall further. A single hop may be undone, so these aren't the activation energies of diffusion. Climbing-image nudged elastic bands (NEBs) ran towards the likeliest neighbouring minima. A saddle was sought at each hump, and any that converged was relaxed down both sides, until saddles, or NEBs with no hump, joined the two ends, or a few rounds had run. The lowest hops found are given, with each sort of end in turn. Rates are from harmonic transition-state theory with quantum modes and no thermal expansion, times Skodje and Truhlar's tunnelling factor for a parabolic barrier. A prefactor is one saddle's rate divided by exp(−barrier/kT), so it includes the zero-point energy, which the barrier leaves out. Every method's rate has r²SCAN's prefactor, in which any other mode within 15 cm⁻¹ of zero counts as 15. The modes are the whole cell's, at the lower cutoff. Structures and charges are r²SCAN's. In, Ga and Zn count as bonded to O within 2.65, 2.35 and 2.5 Å, and to H within 2.45, 2.2 and 2.25. A bond to O is broken or made if it passes that by 0.15 Å on both sides. Coordinates are in Å from the O, the vacant site, the H or the middle of two H.", "film's_making": "The film is modelled by 7 cubic, periodic and stoichiometric cells of 174 atoms, with no surface and no hydrogen of their own. A learned potential cooled each from a melt, at 10 K/ps from 1,900 to 700 K, at no pressure. 1 more of this film's cells was dropped for beginning to crystallise. r²SCAN relaxed the cells to zero pressure, though a cube keeps a shear stress of about 1 GPa, and aged them: it put a vacancy (neutral, and +2) or a proton at each O, or a hydride beside each metal atom, relaxed, undid that and relaxed again, and kept any form that was over 0.04 eV lower with no O–O or metal–metal bond. A wider search can still find lower ones. A sputtered or ALD film isn't made so, and its structure may differ.", "known_errors": "At 34 sites r²SCAN's search was repeated with twice the effort and another seed. Of their 50 lowest barriers, 37 stayed within 0.05 eV. The rest moved by a median of 24%, and three several-fold, mostly as the defect began in another form. At the full cutoff and with opposite finite differences, 12 hops' r²SCAN prefactors moved by 0.08 of a decade (root mean square; 20%), but the harmonic approximation itself wasn't tested. Converged again in cells eight times as large, in r²SCAN at the lower cutoff, 61 barriers moved by 0.10 eV (root mean square; 12% of their mean), and most where the defect rearranges the film widely. Nine more had saddles whose filled level lay over r²SCAN's conduction edge or within 0.3 eV of it, and at least four of those ionised. Even with their electrons kept at the defect, the nine fell by 25% on average (17% in HSE06 at those structures), and two by over 75%. At the same structures, 31 r²SCAN barriers differed in VASP by 0.05 eV (root mean square; 6%). Against the RPA at the same structures, 36 barriers of defects with H were on average 12% lower in r²SCAN, and 7 to 8% in HSE06 and DD-PBE0, while HISS's scattered by 12%. For 24 of bare vacancies, the root mean square difference was 5% in HSE06 and DD-PBE0, 10% in r²SCAN and 14% in HISS.", "lab_check": "We found no measured barrier or rate that is known to be this defect's, so these values are unchecked. Models of films' anneals and transistors' drift that were built on like calculations have missed their tests against measurements.", "cell": {"atoms": "In48 Ga12 Zn12 O102", "side_Å": 13.24, "film's_density_g/cm³": 6.37}, "site": "cell 7, site 169 (In4), an O that was chosen at random, apart from its cell's others", "charges": [{"charge": "0", "start": {"vacant_O_site_in_the_perfect_film": {"its_metals_(and_how_many_O_each_has)": "In at 2.13 Å (6 O), In at 2.18 Å (6 O), In at 2.26 Å (5 O), In at 2.32 Å (6 O)", "Bader_charge_e": -1.3, "electron's_potential_energy_over_the_mean_at_O_eV": -0.04}, "hydrogen_is": "two H on metals", "hydrogen": [{"nearest_O_Å": 2.605, "its_metals": "In at 1.87 Å (5 O), In at 2.04 Å (4 O)", "other_H_Å": 2.28, "Bader_charge_e": -0.47}, {"nearest_O_Å": 2.478, "its_metals": "In at 1.80 Å (5 O), In at 2.22 Å (4 O)", "other_H_Å": 2.28, "Bader_charge_e": -0.47}]}, "search": "31 relaxations at neighbouring places, 15 NEBs and 22 saddles", "ionising": "It can give electrons to the conduction band, as it becomes one H on metal and a hydroxyl. In r²SCAN the lowest such way found has its top 1.20 eV over the start. That is only an upper bound, and has no rate, since the band lies well over its true edge at this k-point.", "hops": [{"hop": "H moves among the metals", "saddles_on_the_way": 2, "H_moves_Å": [4.6, 1.16], "film's_change": {"furthest_move": "O by 0.98 Å", "move_over_0.5_Å": "4 O, 2 In and 1 Zn", "bonds_broken": "2 In–O and 1 Zn–O", "bonds_made": "6 In–O and 1 Zn–O"}, "saddle": {"its_unstable_mode_moves_most": "H", "hydrogen": [{"nearest_O_Å": 2.396, "its_metals": "In at 1.83 Å (4 O)", "other_H_Å": 2.4, "Bader_charge_e": -0.43}, {"nearest_O_Å": 2.681, "its_metals": "In at 1.90 Å (5 O), In at 2.00 Å (5 O)", "other_H_Å": 2.4, "Bader_charge_e": -0.47}], "atoms_within_3.5_Å_of_the_moving_H_xyz": "H 0.00 0.00 0.00; In 0.00 0.62 -1.72; O -2.04 0.44 -1.18; H -0.88 -1.46 1.69; O 2.28 0.70 -0.32; In 2.05 -1.16 0.68; In -2.37 -0.48 0.77; O 1.15 -2.31 -0.82; O 0.83 1.29 2.26; Zn 1.54 2.24 0.72; O -2.36 1.41 1.76; Ga -0.86 1.37 2.90; In -0.63 -3.24 -0.49; O 1.24 -0.41 -3.07", "imaginary_wavenumber_cm⁻¹": 60}, "end": {"hydrogen_is": "two H on metals", "hydrogen": [{"nearest_O_Å": 2.438, "its_metals": "Zn at 1.77 Å (4 O), In at 1.78 Å (4 O)", "other_H_Å": 3.578, "Bader_charge_e": -0.39}, {"nearest_O_Å": 2.723, "its_metals": "In at 1.95 Å (5 O), In at 1.98 Å (5 O)", "other_H_Å": 3.578, "Bader_charge_e": -0.47}]}, "end_over_the_start_eV": {"r²SCAN": 0.45, "HSE06": 0.73, "DD-PBE0": 0.74, "HISS": 0.97, "HSE06, relaxed": 0.74}, "barrier_eV": {"r²SCAN": 0.73, "HSE06": 0.95, "DD-PBE0": 0.95, "HISS": 1.16, "HSE06, relaxed": 0.94}, "barrier's_range_across_methods": {"eV": 0.44, "percent_of_their_mean": 46}, "zero-point_change_eV": -0.08, "rates": {"100 °C": {"prefactor_THz": 110.0, "log10_of_the_rate_per_second": {"r²SCAN": 4.2, "HSE06": 1.3, "DD-PBE0": 1.2, "HISS": -1.7, "HSE06, relaxed": 1.4}, "range_in_decades": 5.9, "H's_rate_over_D's": 1.2}, "250 °C": {"prefactor_THz": 77.0, "log10_of_the_rate_per_second": {"r²SCAN": 6.9, "HSE06": 4.8, "DD-PBE0": 4.7, "HISS": 2.7, "HSE06, relaxed": 4.9}, "range_in_decades": 4.2, "H's_rate_over_D's": 1.1}, "400 °C": {"prefactor_THz": 65.0, "log10_of_the_rate_per_second": {"r²SCAN": 8.4, "HSE06": 6.7, "DD-PBE0": 6.7, "HISS": 5.1, "HSE06, relaxed": 6.8}, "range_in_decades": 3.3, "H's_rate_over_D's": 1.1}}}, {"hop": "H moves among the metals", "saddles_on_the_way": 1, "H_moves_Å": [1.16, 2.97], "film's_change": {"furthest_move": "O by 1.64 Å", "move_over_0.5_Å": "8 O, 1 In and 1 Zn", "bonds_broken": "5 In–O and 1 Zn–O", "bonds_made": "6 In–O"}, "saddle": {"its_unstable_mode_moves_most": "H", "hydrogen": [{"nearest_O_Å": 2.702, "its_metals": "In at 1.97 Å (5 O), In at 2.06 Å (5 O)", "other_H_Å": 2.605, "Bader_charge_e": -0.51}, {"nearest_O_Å": 2.333, "its_metals": "In at 1.83 Å (5 O)", "other_H_Å": 2.605, "Bader_charge_e": -0.45}], "atoms_within_3.5_Å_of_the_moving_H_xyz": "H 0.00 0.00 0.00; In -1.36 -1.22 0.06; Ga -0.03 0.80 2.06; O -1.72 1.02 1.20; O 1.76 0.68 1.58; O -0.45 -1.53 -1.98; H 0.06 -2.42 0.95; O 2.39 0.33 -1.12; In 0.88 0.04 -2.53; In 2.58 -1.33 0.14; Zn 2.30 1.86 0.10; In -2.50 1.58 -0.85; O 0.79 3.09 0.00; O -2.99 -0.47 -1.09; O -0.28 -0.61 3.26", "imaginary_wavenumber_cm⁻¹": 196}, "end": {"hydrogen_is": "two H on metals", "hydrogen": [{"nearest_O_Å": 2.712, "its_metals": "In at 1.88 Å (5 O), In at 2.19 Å (5 O)", "other_H_Å": 3.914, "Bader_charge_e": -0.48}, {"nearest_O_Å": 2.515, "its_metals": "In at 1.86 Å (5 O), In at 1.90 Å (5 O)", "other_H_Å": 3.914, "Bader_charge_e": -0.46}]}, "end_over_the_start_eV": {"r²SCAN": -0.12, "HSE06": -0.06, "DD-PBE0": -0.06, "HISS": -0.06, "HSE06, relaxed": -0.03}, "barrier_eV": {"r²SCAN": 0.93, "HSE06": 0.95, "DD-PBE0": 0.95, "HISS": 1.0, "HSE06, relaxed": 0.97}, "barrier's_range_across_methods": {"eV": 0.07, "percent_of_their_mean": 7}, "zero-point_change_eV": -0.04, "rates": {"100 °C": {"prefactor_THz": 25.0, "log10_of_the_rate_per_second": {"r²SCAN": 0.8, "HSE06": 0.6, "DD-PBE0": 0.6, "HISS": -0.2, "HSE06, relaxed": 0.4}, "range_in_decades": 1.0, "H's_rate_over_D's": 1.4}, "250 °C": {"prefactor_THz": 21.0, "log10_of_the_rate_per_second": {"r²SCAN": 4.3, "HSE06": 4.2, "DD-PBE0": 4.2, "HISS": 3.7, "HSE06, relaxed": 4.0}, "range_in_decades": 0.7, "H's_rate_over_D's": 1.3}, "400 °C": {"prefactor_THz": 19.0, "log10_of_the_rate_per_second": {"r²SCAN": 6.3, "HSE06": 6.2, "DD-PBE0": 6.2, "HISS": 5.8, "HSE06, relaxed": 6.0}, "range_in_decades": 0.5, "H's_rate_over_D's": 1.2}}}, {"hop": "from two H on metals to H₂", "saddles_on_the_way": 2, "H_moves_Å": [1.18, 2.36], "film's_change": {"furthest_move": "O by 0.88 Å", "move_over_0.5_Å": "2 O", "bonds_broken": "2 In–O and 1 Zn–O", "bonds_made": "2 In–O and 1 Ga–O"}, "saddle": {"its_unstable_mode_moves_most": "H", "hydrogen": [{"nearest_O_Å": 2.375, "its_metals": "In at 2.02 Å (4 O), In at 2.11 Å (4 O)", "other_H_Å": 0.977, "Bader_charge_e": -0.33}, {"nearest_O_Å": 2.703, "its_metals": "In at 2.06 Å (5 O), In at 2.14 Å (5 O)", "other_H_Å": 0.977, "Bader_charge_e": -0.12}], "atoms_within_3.5_Å_of_the_moving_H_xyz": "H 0.00 0.00 0.00; H 0.70 -0.30 -0.62; In -0.99 -0.37 1.76; In -1.78 1.01 -0.62; In 0.08 -1.64 -2.12; O -1.89 -0.86 -1.72; In 2.55 0.39 -1.00; O 2.63 0.31 1.09; O 0.64 -1.47 2.54; O -0.69 1.62 2.56; O 1.35 2.80 0.64; O -3.17 0.17 0.72; Ga -0.31 2.96 1.34; O 0.64 -3.13 -0.67; O -1.04 1.97 -2.45; O 1.86 -0.75 -2.64; O -2.00 -2.62 0.83", "imaginary_wavenumber_cm⁻¹": 483}, "end": {"hydrogen_is": "H₂", "hydrogen": [{"nearest_O_Å": 1.875, "its_metals": "In at 2.42 Å (4 O)", "other_H_Å": 0.753, "Bader_charge_e": 0.05}, {"nearest_O_Å": 2.246, "its_metals": "In at 2.38 Å (3 O)", "other_H_Å": 0.753, "Bader_charge_e": -0.12}], "trapped_electrons": {"of_the_highest_filled_level": "In with 3 O has 18% (and gains 0.60 e), In with 5 O has 17% (and gains 0.54 e)", "closest_of_those_metals": "In–In at 2.75 Å, against 3.06 in the perfect film"}}, "end_over_the_start_eV": {"r²SCAN": 0.33, "HSE06": 0.34, "DD-PBE0": 0.35, "HISS": 0.44, "HSE06, relaxed": 0.35}, "barrier_eV": {"r²SCAN": 0.97, "HSE06": 1.14, "DD-PBE0": 1.16, "HISS": 1.34, "HSE06, relaxed": 1.14}, "barrier's_range_across_methods": {"eV": 0.37, "percent_of_their_mean": 33}, "zero-point_change_eV": -0.09, "rates": {"100 °C": {"prefactor_THz": 460.0, "log10_of_the_rate_per_second": {"HSE06": -0.7, "DD-PBE0": -1.1, "HISS": -3.4, "HSE06, relaxed": -0.7}, "range_in_decades": 2.7, "H's_rate_over_D's": 1.7}, "250 °C": {"prefactor_THz": 290.0, "log10_of_the_rate_per_second": {"HSE06": 3.5, "DD-PBE0": 3.2, "HISS": 1.6, "HSE06, relaxed": 3.5}, "range_in_decades": 2.0, "H's_rate_over_D's": 1.5}, "400 °C": {"prefactor_THz": 240.0, "log10_of_the_rate_per_second": {"HSE06": 5.9, "DD-PBE0": 5.7, "HISS": 4.3, "HSE06, relaxed": 5.9}, "range_in_decades": 1.5, "H's_rate_over_D's": 1.4}}, "notes": ["At the saddle, in r²SCAN, the highest filled level lies over the conduction edge or within 0.3 eV of it, so in a larger cell the band may take its electrons."]}]}], "note_on_the_runs": "A run of rough relaxations has up to four, with the time of all and the steps of the longest.", "run_times": ["rough r²SCAN relaxations of a search, in our DFT code, 8 runs (175 atoms): 327 to 558 s each on 8 vCPUs (AMD EPYC).", "rough r²SCAN bands, with their saddles and descents, in our DFT code, 15 runs (175 atoms): 307 to 3,041 s each on 8 vCPUs (AMD EPYC).", "r²SCAN saddle search and single point, in our DFT code, 4 runs (175 atoms): 274 to 389 s each on 8 vCPUs (AMD EPYC).", "single points in HSE06, DD-PBE0, HISS, with the search for lower states, in our DFT code, 6 runs (175 atoms): 47 to 103 s each on one H200.", "HSE06 saddle search and single point, in our DFT code, 3 runs (175 atoms): 30 to 39 s each on one H200.", "r²SCAN relaxation and single point, in our DFT code, 3 runs (175 atoms): 253 to 329 s each on 8 vCPUs (AMD EPYC).", "HSE06 relaxation and single point, in our DFT code, 3 runs (175 atoms): 22 to 26 s each on one H200.", "the whole cell's rough r²SCAN force constants, by finite differences, in our DFT code, 4 runs (175 atoms): 195 to 217 s each on one H200."]}